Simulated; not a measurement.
{"series": "C at the Σ3 (110) twist boundary of bcc metals", "what_changes": "the host", "about": "These values are gathered from the members' own records, and the series may have further members that aren't given here. A pair of members is compared in the methods that have both. The methods disagree on it if two put it in opposite orders, each by more than any stated margin, and it's otherwise too close to tell if one is within that margin. Signs are counted likewise. A percentage is null where the mean size is within the margin. Agreement between methods doesn't show that they're right.", "quantities": [{"quantity": "segregation energy, in eV: the guest's lowest form at the boundary less its lowest in the bulk, so negative where it's bound", "methods_and_checks": ["r²SCAN relaxations, from a learned potential's search, with the other methods as single points on those structures, scaled to their own lattices. They're at 0 K, with one guest in a small periodic cell. In our tests on 14 cases in metals, twice the area moved the lowest segregation energy by 0.04 eV on average (6% of the mean size, and at most 0.20 eV), and the change in the work of separation by 0.05 eV on average (5% of the mean size, and at most 0.39 eV). Harder searches on other potentials found a form over 0.05 eV lower, in the bulk or at the boundary, in none of 40 random cases, and on the faces in 1 of 40. This sort missed its lab check, of segregation energies in metals. Differences between guests' enthalpies in one metal were off by 0.43 eV, or 139% of their measured size. The median of three of our higher-energy boundaries stood for a polycrystal. Ours is the lowest site's energy at 0 K, while a measurement is made hot, and averages over many sites."], "members": [{"member": "Mo", "r²SCAN": -1.27, "PBEsol": -1.25, "RPBE": -1.17}, {"member": "W", "r²SCAN": -1.61, "PBEsol": -1.57, "RPBE": -1.47}], "agreement": {"margin": 0.05, "all methods": {"on_each_member's_sign": {"agree": 2, "disagree": 0}, "on_each_pair's_order": {"agree": 1, "disagree": 0}}, "PBEsol against r²SCAN": {"on_each_member's_sign": {"agree": 2, "disagree": 0}, "on_each_pair's_order": {"agree": 1, "disagree": 0}, "mean_difference": 0.03, "mean_absolute_difference_as_percent_of_the_mean_size": 2.1, "mean_absolute_difference_in_changes_between_members_as_percent_of_their_mean_size": 5.9}, "RPBE against r²SCAN": {"on_each_member's_sign": {"agree": 2, "disagree": 0}, "on_each_pair's_order": {"agree": 1, "disagree": 0}, "mean_difference": 0.12, "mean_absolute_difference_as_percent_of_the_mean_size": 8.3, "mean_absolute_difference_in_changes_between_members_as_percent_of_their_mean_size": 11.8}}}, {"quantity": "change in the ideal work of separation, in eV for each guest, when the boundary is parted into two free faces, with the guest in its lowest form on or just under either face", "methods_and_checks": ["r²SCAN relaxations, from a learned potential's search, with the other methods as single points on those structures, scaled to their own lattices. They're at 0 K, with one guest in a small periodic cell. In our tests on 14 cases in metals, twice the area moved the lowest segregation energy by 0.04 eV on average (6% of the mean size, and at most 0.20 eV), and the change in the work of separation by 0.05 eV on average (5% of the mean size, and at most 0.39 eV). Harder searches on other potentials found a form over 0.05 eV lower, in the bulk or at the boundary, in none of 40 random cases, and on the faces in 1 of 40. This sort passed its lab check, of the sign of a guest's effect on cohesion in metals. Most of those measurements are loose, and the size of the change is unchecked."], "members": [{"member": "Mo", "r²SCAN": -0.43, "PBEsol": -0.36, "RPBE": -0.39}, {"member": "W", "r²SCAN": -0.79, "PBEsol": -0.6, "RPBE": -0.72}], "agreement": {"margin": 0.05, "all methods": {"on_each_member's_sign": {"agree": 2, "disagree": 0}, "on_each_pair's_order": {"agree": 1, "disagree": 0}}, "PBEsol against r²SCAN": {"on_each_member's_sign": {"agree": 2, "disagree": 0}, "on_each_pair's_order": {"agree": 1, "disagree": 0}, "mean_difference": 0.13, "mean_absolute_difference_as_percent_of_the_mean_size": 21.3, "mean_absolute_difference_in_changes_between_members_as_percent_of_their_mean_size": 33.3}, "RPBE against r²SCAN": {"on_each_member's_sign": {"agree": 2, "disagree": 0}, "on_each_pair's_order": {"agree": 1, "disagree": 0}, "mean_difference": 0.055, "mean_absolute_difference_as_percent_of_the_mean_size": 9.0, "mean_absolute_difference_in_changes_between_members_as_percent_of_their_mean_size": 8.3}}}]}